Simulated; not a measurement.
{"formula": "CaLa2Si2", "space_group": "P4/mbm", "property": "plasma frequency and Fermi velocity", "method": {"name": "r²SCAN", "program": "The DFT code and BoltzTraP2 26.3.1", "known_error": "In our tests on 28 metals, its plasma frequencies missed the measured ones by 13% in the median and were mostly too high, most of all in the magnets Fe and FeSn, at 1.7 and 2.6 times the measured."}, "notes": ["BoltzTraP2 interpolated the bands from 90 irreducible k-points. The sums over the Fermi surface are at 300 K, without spin–orbit coupling. The plasma frequency is Drude's, unscreened. All electrons are taken to have one mean free path λ, which isn't calculated. Correlations that make electrons heavier are left out."], "structure": {"cell": {"a": 7.813, "c": 4.538}, "sites": [["Ca", "2a", 0, 0, 0], ["La", "4h", 0.1782, 0.6782, 0.5], ["Si", "4g", 0.3907, 0.8907, 0]], "relaxed_in": "r²SCAN", "starting_structure": "a guess, made by putting other elements into another crystal's structure, and relaxing or resizing it with learned potentials"}, "values": {"plasma_frequency_eV": 2.08, "rms_fermi_velocity_1e5_m_per_s": 3.67, "resistivity_times_mean_free_path_1e-16_ohm_m2": 43.1, "lowest_plasma_frequency_eV": 2.07, "highest_plasma_frequency_eV": 2.08, "resistivity_times_mean_free_path_along_best_axis_1e-16_ohm_m2": 41.1, "resistivity_times_mean_free_path_along_worst_axis_1e-16_ohm_m2": 44.2}, "ground_state": {"method": "r²SCAN", "program": "dft", "energy_above_hull_meV_per_atom": 0, "magnetic_order": "none"}, "notes_on_the_results": {"notes": ["The plasma frequency is 2.08 eV in the ab plane and 2.07 along c, with a root mean square of 2.08. On their own k-mesh, these sums have 0.34 states per eV and atom at the Fermi level.", "The resistivity times λ is 44.2 × 10⁻¹⁶ Ω m² in the ab plane and 41.1 along c, with a harmonic mean of 43.1."]}, "run_times": {"this_property": ["r²SCAN single point with band energies (10 atoms, 160 k-points, bands at 36 k-points): 18 s on 4 vCPUs (AMD EPYC).", "r²SCAN single point with band energies, 2 runs (10 atoms, 160 k-points): 9 s (bands at 90 k-points) and 21 s (bands at 320 k-points) on 16 vCPUs (AMD EPYC).", "BoltzTraP2, band interpolation and Boltzmann transport, 2 runs (10 atoms): 3 s (5 bands, 36 irreducible k-points) and 3 s (7 bands, 90 irreducible k-points) on 4 vCPUs (Intel Xeon).", "Together these used 9.6 vCPU-minutes."]}}